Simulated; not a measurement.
{"formula": "La2MnO2Se2", "space_group": "P-4m2", "property": "orbital make-up of the electronic states", "method": {"name": "r²SCAN, with Löwdin's projections of the states", "program": "our DFT code", "known_error": "In our tests on 61 crystals, our DFT code and VASP agreed within 0.05 eV on a centre and 1 point on a share nine times in ten, but another choice of orbitals often changes a share by 10 to 60% of itself, and typically moves a centre by 0.1 eV, or by 0.3 for an early metal's d and 0.7 for a metal's p."}, "notes": ["Our DFT code projects the states on free atoms' orbitals, made orthogonal by Löwdin's method, and our own script averages over energy, so counts and shares are approximate.", "A shell's centre is the mean energy of the middle 80% of its filled states, over all its element's atoms, and its marks are the means around their 10% and 90% points. Its count includes its share of the bonds, so a formally empty shell has one too.", "What a shell has below the lowest energy that is counted, as in the 2s bands of N, O and F, is left out, so its count can be short.", "Energies are from the valence-band top, and states are counted down to −12 eV. A shell may have gaps between its marks, so its centre is a mean and needn't be a level. Weight in a distant band can pull a mark far out, and the centre too.", "The shares of the highest filled and the lowest empty state are means over any states that are degenerate with them. Those within 0.3 eV can differ, since a flatter band nearby can outweigh that state.", "The rest of the states lies in shells that aren't named, such as most elements' outer s, or in no orbital, as between the atoms. Most metals' empty p shells aren't projected on, so their neighbours' counts and shares take in part of that weight.", "The d shell of La is wide enough to take in part of the neighbours' states, so its weight in the filled states can be too high.", "The f shell of La is empty in the free atom, so its count is mixed in from other states, and its weight in the filled states depends much on the projection.", "r²SCAN puts the empty f levels of La too low, so their share of the lowest empty states can be too high.", "These states are calculated without spin–orbit coupling, which would split Se 4p.", "The remaining notes are on the crystal's structure and ground state.", "r²SCAN can choose the wrong magnetic order, or give one to a crystal that really has none."], "caution": "The crystal's structure or ground state is in some doubt; see the notes after the results.", "structure": {"cell": {"a": 4.052, "c": 9.099}, "sites": [["La", "2g", 0, 0.5, 0.3642], ["Mn", "1a", 0, 0, 0], ["O", "1c", 0.5, 0.5, 0.5], ["O", "1d", 0, 0, 0.5], ["Se", "2g", 0, 0.5, 0.831]], "relaxed_in": "r²SCAN", "starting_structure": "a guess, made by putting other elements into another crystal's structure, and relaxing or resizing it with learned potentials"}, "values": {"filled_shells": {"La 5d": {"electrons_per_atom": 1.3, "centre_eV": -2.94, "lower_mark_eV": -5.2, "upper_mark_eV": -1.3}, "La 4f": {"electrons_per_atom": 0.2, "centre_eV": -2.08, "lower_mark_eV": -3.3, "upper_mark_eV": -0.6}, "Mn 3d": {"electrons_per_atom": 5.4, "centre_eV": -2.29, "lower_mark_eV": -3.3, "upper_mark_eV": -0.4}, "O 2p": {"electrons_per_atom": 4.7, "centre_eV": -2.63, "lower_mark_eV": -3.5, "upper_mark_eV": -1.6}, "Se 4p": {"electrons_per_atom": 4.9, "centre_eV": -1.74, "lower_mark_eV": -3.5, "upper_mark_eV": -0.3}}, "shares_within_0.3_eV_of_the_valence_band_top_percent": {"Se 4p": 65, "Mn 3d": 21, "O 2p": 5, "La 5d": 4, "La 4f": 2, "the rest": 3}, "shares_within_0.3_eV_of_the_conduction_band_bottom_percent": {"Mn 3d": 54, "La 5d": 18, "La 4f": 7, "Se 4p": 3, "O 2p": 2, "the rest": 17}, "shares_of_the_highest_filled_state_percent": {"Se 4p": 78, "Mn 3d": 9, "La 5d": 8, "La 4f": 3, "O 2p": 2}, "shares_of_the_lowest_empty_state_percent": {"Mn 3d": 52, "La 5d": 16, "La 4f": 8, "Se 4p": 1, "the rest": 24}}, "ground_state": {"method": "r²SCAN", "program": "our DFT code", "energy_above_hull_meV_per_atom": 0, "magnetic_order": "antiferromagnetic"}, "notes_on_the_results": {"notes": ["The remaining notes are on the crystal's structure and ground state.", "Without a U, the gap in r²SCAN of a compound with moments on an open d shell can be several times too narrow."]}, "run_times": {"this_property": ["Our DFT code, r²SCAN single point with density of states (14 atoms, 5×5×5 k-mesh, 10×10×10 k-mesh for the density of states, spin-polarised): 83 s on 16 vCPUs (AMD EPYC)."]}}